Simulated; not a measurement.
{"film": "IrSi", "about": "The clean faces of a conductor for atomic layer deposition.", "method": "Plane-wave PAW DFT, with no Hubbard U or spin–orbit coupling. rev-vdW-DF2 made the structures, and the other functionals are single points on those. Each energy had a search for lower electronic states, and is extrapolated to no smearing. optB88-vdW is close kin to rev-vdW-DF2, so their agreement shows little, and RPBE has no dispersion, which leaves layered and molecular crystals strained or unbound. Each slab is at least 12 Å thick, with the same ending on both sides and its middle held, and was shaken and relaxed in the face's smallest cell, so no larger reconstruction was searched. optB88-vdW and RPBE have spin on a slab only where rev-vdW-DF2 found a moment. Only up to nine faces with the smallest cells were tried, and none whose two sides can't be alike. Surface energies are at the middle of the range of chemical potentials, whose limits are where the film lies beside its neighbours among the solids that were calculated, by each functional's static energies. The indices are those of a cell with sides of 5.556, 3.295 and 6.265 Å.", "lab_check": "These surface energies and work functions haven't been checked against measurements.", "crystal_in_rev-vdW-DF2": {"space_group": "Pnma (62)", "cell_of_the_indices": {"a_Å": 5.556, "b_Å": 3.295, "c_Å": 6.265, "alpha": 90.0, "beta": 90.0, "gamma": 90.0}}, "Si-poor_and_rich_neighbours": {"rev-vdW-DF2": ["Ir3Si", "Ir4Si5"], "r²SCAN+rVV10": ["Ir3Si", "Ir4Si5"], "optB88-vdW": ["Ir3Si", "Ir4Si5"], "RPBE": ["Ir3Si", "Ir4Si5"]}, "faces": [{"face": "(011), ending 2", "outer_planes_as_cut_with_their_depths_in_Å": "Si2 0.0; Ir2 0.8; Ir2 1.1; Si2 1.8", "cell_in_Å²": 39.3, "surface_energy_in_J/m²": {"rev-vdW-DF2": 1.8, "r²SCAN+rVV10": 2.01, "optB88-vdW": 1.67, "RPBE": 1.38}, "work_function_in_eV": {"rev-vdW-DF2": 4.97, "r²SCAN+rVV10": 4.89, "optB88-vdW": 4.98, "RPBE": 4.64}, "largest_move_in_rev-vdW-DF2_in_Å": 0.28}, {"face": "(111), ending 1", "outer_planes_as_cut_with_their_depths_in_Å": "Si 0.0; Ir 0.2; Si2 0.3; Ir 0.5", "cell_in_Å²": 44.4, "surface_energy_in_J/m²": {"rev-vdW-DF2": 1.84, "r²SCAN+rVV10": 2.06, "optB88-vdW": 1.73, "RPBE": 1.49}, "rev-vdW-DF2_at_the_Si-poor_and_rich_limits": [1.98, 1.7], "work_function_in_eV": {"rev-vdW-DF2": 4.82, "r²SCAN+rVV10": 4.75, "optB88-vdW": 4.83, "RPBE": 4.52}, "largest_move_in_rev-vdW-DF2_in_Å": 0.27}, {"face": "(110), ending 2", "outer_planes_as_cut_with_their_depths_in_Å": "Si 0.0; Si 0.4; Ir2 0.9; Si 1.4", "cell_in_Å²": 40.5, "surface_energy_in_J/m²": {"rev-vdW-DF2": 1.99, "r²SCAN+rVV10": 2.24, "optB88-vdW": 1.88, "RPBE": 1.64}, "rev-vdW-DF2_at_the_Si-poor_and_rich_limits": [2.14, 1.84], "work_function_in_eV": {"rev-vdW-DF2": 4.83, "r²SCAN+rVV10": 4.78, "optB88-vdW": 4.84, "RPBE": 4.54}, "largest_move_in_rev-vdW-DF2_in_Å": 0.44}, {"face": "(010)", "outer_planes_as_cut_with_their_depths_in_Å": "Ir2Si2 0.0; Ir2Si2 1.6; Ir2Si2 3.3; Ir2Si2 4.9", "cell_in_Å²": 34.8, "surface_energy_in_J/m²": {"rev-vdW-DF2": 2.13, "r²SCAN+rVV10": 2.37, "optB88-vdW": 1.98, "RPBE": 1.7}, "work_function_in_eV": {"rev-vdW-DF2": 5.09, "r²SCAN+rVV10": 5.02, "optB88-vdW": 5.11, "RPBE": 4.76}, "largest_move_in_rev-vdW-DF2_in_Å": 0.17}, {"face": "(111), ending 5", "outer_planes_as_cut_with_their_depths_in_Å": "Ir 0.0; Si 0.8; Ir 1.1; Si2 1.2", "cell_in_Å²": 44.4, "surface_energy_in_J/m²": {"rev-vdW-DF2": 2.13, "r²SCAN+rVV10": 2.35, "optB88-vdW": 1.99, "RPBE": 1.7}, "work_function_in_eV": {"rev-vdW-DF2": 5.04, "r²SCAN+rVV10": 4.92, "optB88-vdW": 5.05, "RPBE": 4.68}, "largest_move_in_rev-vdW-DF2_in_Å": 0.46}, {"face": "(101), ending 6", "outer_planes_as_cut_with_their_depths_in_Å": "Si 0.0; Si 0.5; Ir2 0.7; Ir 2.4", "cell_in_Å²": 27.6, "surface_energy_in_J/m²": {"rev-vdW-DF2": 2.2, "r²SCAN+rVV10": 2.52, "optB88-vdW": 2.05, "RPBE": 1.81}, "work_function_in_eV": {"rev-vdW-DF2": 5.25, "r²SCAN+rVV10": 5.2, "optB88-vdW": 5.26, "RPBE": 4.95}, "largest_move_in_rev-vdW-DF2_in_Å": 0.18}, {"face": "(110), ending 3", "outer_planes_as_cut_with_their_depths_in_Å": "Si 0.0; Ir2 0.5; Si 1.0; Si 1.4", "cell_in_Å²": 40.5, "surface_energy_in_J/m²": {"rev-vdW-DF2": 2.28, "r²SCAN+rVV10": 2.54, "optB88-vdW": 2.14, "RPBE": 1.86}, "work_function_in_eV": {"rev-vdW-DF2": 5.05, "r²SCAN+rVV10": 4.97, "optB88-vdW": 5.07, "RPBE": 4.73}, "largest_move_in_rev-vdW-DF2_in_Å": 0.4}, {"face": "(102), ending 1", "outer_planes_as_cut_with_their_depths_in_Å": "Si 0.0; Ir 0.3; Si 0.4; Si 0.7", "cell_in_Å²": 42.0, "surface_energy_in_J/m²": {"rev-vdW-DF2": 2.31, "r²SCAN+rVV10": 2.62, "optB88-vdW": 2.18, "RPBE": 1.98}, "rev-vdW-DF2_at_the_Si-poor_and_rich_limits": [2.45, 2.16], "work_function_in_eV": {"rev-vdW-DF2": 4.96, "r²SCAN+rVV10": 4.9, "optB88-vdW": 4.97, "RPBE": 4.66}, "largest_move_in_rev-vdW-DF2_in_Å": 0.23}, {"face": "(111), ending 2", "outer_planes_as_cut_with_their_depths_in_Å": "Ir 0.0; Si2 0.1; Ir 0.2; Si 0.5", "cell_in_Å²": 44.4, "surface_energy_in_J/m²": {"rev-vdW-DF2": 2.33, "r²SCAN+rVV10": 2.61, "optB88-vdW": 2.16, "RPBE": 1.9}, "work_function_in_eV": {"rev-vdW-DF2": 5.05, "r²SCAN+rVV10": 4.97, "optB88-vdW": 5.07, "RPBE": 4.73}, "largest_move_in_rev-vdW-DF2_in_Å": 0.4}, {"face": "(001), ending 4", "outer_planes_as_cut_with_their_depths_in_Å": "Si 0.0; Ir 0.9; Ir 1.4; Si 2.3", "cell_in_Å²": 18.3, "surface_energy_in_J/m²": {"rev-vdW-DF2": 2.35, "r²SCAN+rVV10": 2.65, "optB88-vdW": 2.21, "RPBE": 1.97}, "work_function_in_eV": {"rev-vdW-DF2": 4.95, "r²SCAN+rVV10": 4.9, "optB88-vdW": 4.97, "RPBE": 4.65}, "largest_move_in_rev-vdW-DF2_in_Å": 0.25}, {"face": "(011), ending 1", "outer_planes_as_cut_with_their_depths_in_Å": "Si2 0.0; Si2 1.1; Ir2 1.9; Ir2 2.1", "cell_in_Å²": 39.3, "surface_energy_in_J/m²": {"rev-vdW-DF2": 2.36, "r²SCAN+rVV10": 2.73, "optB88-vdW": 2.25, "RPBE": 2.05}, "rev-vdW-DF2_at_the_Si-poor_and_rich_limits": [2.67, 2.05], "work_function_in_eV": {"rev-vdW-DF2": 4.74, "r²SCAN+rVV10": 4.72, "optB88-vdW": 4.76, "RPBE": 4.52}, "largest_move_in_rev-vdW-DF2_in_Å": 0.36}, {"face": "(111), ending 4", "outer_planes_as_cut_with_their_depths_in_Å": "Ir 0.0; Ir 0.2; Si 1.1; Ir 1.3", "cell_in_Å²": 44.4, "surface_energy_in_J/m²": {"rev-vdW-DF2": 2.39, "r²SCAN+rVV10": 2.64, "optB88-vdW": 2.22, "RPBE": 1.91}, "rev-vdW-DF2_at_the_Si-poor_and_rich_limits": [2.26, 2.53], "work_function_in_eV": {"rev-vdW-DF2": 5.13, "r²SCAN+rVV10": 4.98, "optB88-vdW": 5.15, "RPBE": 4.74}, "largest_move_in_rev-vdW-DF2_in_Å": 0.44}, {"face": "(100), ending 1", "outer_planes_as_cut_with_their_depths_in_Å": "Si 0.0; Si 0.7; Ir2 1.8; Si 2.8", "cell_in_Å²": 20.6, "surface_energy_in_J/m²": {"rev-vdW-DF2": 2.41, "r²SCAN+rVV10": 2.75, "optB88-vdW": 2.3, "RPBE": 2.16}, "rev-vdW-DF2_at_the_Si-poor_and_rich_limits": [2.71, 2.12], "work_function_in_eV": {"rev-vdW-DF2": 4.98, "r²SCAN+rVV10": 4.77, "optB88-vdW": 5.01, "RPBE": 4.75}, "largest_move_in_rev-vdW-DF2_in_Å": 0.19, "magnetic_in": ["r²SCAN+rVV10"]}, {"face": "(111), ending 3", "outer_planes_as_cut_with_their_depths_in_Å": "Si 0.0; Ir 0.8; Ir 1.1; Si 1.9", "cell_in_Å²": 44.4, "surface_energy_in_J/m²": {"rev-vdW-DF2": 2.41, "r²SCAN+rVV10": 2.69, "optB88-vdW": 2.25, "RPBE": 1.95}, "work_function_in_eV": {"rev-vdW-DF2": 5.08, "r²SCAN+rVV10": 5.01, "optB88-vdW": 5.1, "RPBE": 4.78}, "largest_move_in_rev-vdW-DF2_in_Å": 2.75, "doubt": "Its atoms moved far, so it's no longer the ending that was cut."}, {"face": "(101), ending 3", "outer_planes_as_cut_with_their_depths_in_Å": "Ir2 0.0; Si 0.2; Si 0.7; Si 1.7", "cell_in_Å²": 27.6, "surface_energy_in_J/m²": {"rev-vdW-DF2": 2.42, "r²SCAN+rVV10": 2.72, "optB88-vdW": 2.26, "RPBE": 1.98}, "work_function_in_eV": {"rev-vdW-DF2": 4.94, "r²SCAN+rVV10": 4.75, "optB88-vdW": 4.95, "RPBE": 4.53}, "largest_move_in_rev-vdW-DF2_in_Å": 0.17}, {"face": "(102), ending 6", "outer_planes_as_cut_with_their_depths_in_Å": "Ir 0.0; Si 0.6; Ir 0.9; Si 1.0", "cell_in_Å²": 42.0, "surface_energy_in_J/m²": {"rev-vdW-DF2": 2.42, "r²SCAN+rVV10": 2.72, "optB88-vdW": 2.27, "RPBE": 2.02}, "work_function_in_eV": {"rev-vdW-DF2": 5.23, "r²SCAN+rVV10": 5.15, "optB88-vdW": 5.24, "RPBE": 4.88}, "largest_move_in_rev-vdW-DF2_in_Å": 0.29}, {"face": "(001), ending 3", "outer_planes_as_cut_with_their_depths_in_Å": "Si 0.0; Si 0.8; Ir 1.7; Ir 2.3", "cell_in_Å²": 18.3, "surface_energy_in_J/m²": {"rev-vdW-DF2": 2.46, "r²SCAN+rVV10": 2.82, "optB88-vdW": 2.37, "RPBE": 2.17}, "rev-vdW-DF2_at_the_Si-poor_and_rich_limits": [2.79, 2.13], "work_function_in_eV": {"rev-vdW-DF2": 5.01, "r²SCAN+rVV10": 5.01, "optB88-vdW": 5.03, "RPBE": 4.79}, "largest_move_in_rev-vdW-DF2_in_Å": 0.15}, {"face": "(101), ending 5", "outer_planes_as_cut_with_their_depths_in_Å": "Si 0.0; Si 1.0; Si 1.5; Ir2 1.7", "cell_in_Å²": 27.6, "surface_energy_in_J/m²": {"rev-vdW-DF2": 2.46, "r²SCAN+rVV10": 2.83, "optB88-vdW": 2.32, "RPBE": 2.14}, "rev-vdW-DF2_at_the_Si-poor_and_rich_limits": [2.68, 2.24], "work_function_in_eV": {"rev-vdW-DF2": 5.1, "r²SCAN+rVV10": 5.11, "optB88-vdW": 5.12, "RPBE": 4.86}, "largest_move_in_rev-vdW-DF2_in_Å": 0.19}, {"face": "(201), ending 5", "outer_planes_as_cut_with_their_depths_in_Å": "IrSi 0.0; IrSi 1.0; Ir 1.2; Si 1.6", "cell_in_Å²": 45.2, "surface_energy_in_J/m²": {"rev-vdW-DF2": 2.49, "r²SCAN+rVV10": 2.81, "optB88-vdW": 2.33, "RPBE": 2.08}, "work_function_in_eV": {"rev-vdW-DF2": 5.11, "r²SCAN+rVV10": 5.04, "optB88-vdW": 5.12, "RPBE": 4.79}, "largest_move_in_rev-vdW-DF2_in_Å": 0.35}, {"face": "(201), ending 1", "outer_planes_as_cut_with_their_depths_in_Å": "Ir 0.0; Si 0.4; Si 0.7; Ir 1.1", "cell_in_Å²": 45.2, "surface_energy_in_J/m²": {"rev-vdW-DF2": 2.54, "r²SCAN+rVV10": 2.86, "optB88-vdW": 2.38, "RPBE": 2.12}, "work_function_in_eV": {"rev-vdW-DF2": 5.01, "r²SCAN+rVV10": 4.92, "optB88-vdW": 5.03, "RPBE": 4.69}, "largest_move_in_rev-vdW-DF2_in_Å": 0.2, "magnetic_in": ["r²SCAN+rVV10"]}, {"face": "(102), ending 5", "outer_planes_as_cut_with_their_depths_in_Å": "Ir 0.0; Ir 0.5; Si 1.1; Ir 1.4", "cell_in_Å²": 42.0, "surface_energy_in_J/m²": {"rev-vdW-DF2": 2.55, "r²SCAN+rVV10": 2.84, "optB88-vdW": 2.37, "RPBE": 2.07}, "rev-vdW-DF2_at_the_Si-poor_and_rich_limits": [2.41, 2.7], "work_function_in_eV": {"rev-vdW-DF2": 4.93, "r²SCAN+rVV10": 4.73, "optB88-vdW": 4.95, "RPBE": 4.51}, "largest_move_in_rev-vdW-DF2_in_Å": 0.28, "magnetic_in": ["r²SCAN+rVV10"]}, {"face": "(201), ending 2", "outer_planes_as_cut_with_their_depths_in_Å": "Si 0.0; Si 0.4; Ir 0.7; IrSi 0.9", "cell_in_Å²": 45.2, "surface_energy_in_J/m²": {"rev-vdW-DF2": 2.55, "r²SCAN+rVV10": 2.91, "optB88-vdW": 2.4, "RPBE": 2.2}, "rev-vdW-DF2_at_the_Si-poor_and_rich_limits": [2.69, 2.42], "work_function_in_eV": {"rev-vdW-DF2": 4.91, "r²SCAN+rVV10": 4.88, "optB88-vdW": 4.93, "RPBE": 4.62}, "largest_move_in_rev-vdW-DF2_in_Å": 0.2, "magnetic_in": ["r²SCAN+rVV10"]}, {"face": "(201), ending 6", "outer_planes_as_cut_with_their_depths_in_Å": "IrSi 0.0; Ir 0.2; Si 0.6; Si 0.9", "cell_in_Å²": 45.2, "surface_energy_in_J/m²": {"rev-vdW-DF2": 2.55, "r²SCAN+rVV10": 2.85, "optB88-vdW": 2.38, "RPBE": 2.12}, "work_function_in_eV": {"rev-vdW-DF2": 4.92, "r²SCAN+rVV10": 4.75, "optB88-vdW": 4.94, "RPBE": 4.54}, "largest_move_in_rev-vdW-DF2_in_Å": 0.19, "magnetic_in": ["r²SCAN+rVV10"]}, {"face": "(110), ending 1", "outer_planes_as_cut_with_their_depths_in_Å": "Ir2 0.0; Si 0.5; Si 0.9; Ir2 1.4", "cell_in_Å²": 40.5, "surface_energy_in_J/m²": {"rev-vdW-DF2": 2.56, "r²SCAN+rVV10": 2.79, "optB88-vdW": 2.39, "RPBE": 2.07}, "rev-vdW-DF2_at_the_Si-poor_and_rich_limits": [2.41, 2.71], "work_function_in_eV": {"rev-vdW-DF2": 5.07, "r²SCAN+rVV10": 4.9, "optB88-vdW": 5.09, "RPBE": 4.67}, "largest_move_in_rev-vdW-DF2_in_Å": 0.53, "magnetic_in": ["r²SCAN+rVV10"]}, {"face": "(102), ending 2", "outer_planes_as_cut_with_their_depths_in_Å": "Ir 0.0; Si 0.1; Si 0.4; Ir 0.5", "cell_in_Å²": 42.0, "surface_energy_in_J/m²": {"rev-vdW-DF2": 2.58, "r²SCAN+rVV10": 2.9, "optB88-vdW": 2.4, "RPBE": 2.17}, "work_function_in_eV": {"rev-vdW-DF2": 5.13, "r²SCAN+rVV10": 5.04, "optB88-vdW": 5.14, "RPBE": 4.78}, "largest_move_in_rev-vdW-DF2_in_Å": 0.38}, {"face": "(201), ending 3", "outer_planes_as_cut_with_their_depths_in_Å": "Si 0.0; Ir 0.4; IrSi 0.6; IrSi 1.6", "cell_in_Å²": 45.2, "surface_energy_in_J/m²": {"rev-vdW-DF2": 2.63, "r²SCAN+rVV10": 2.96, "optB88-vdW": 2.47, "RPBE": 2.2}, "work_function_in_eV": {"rev-vdW-DF2": 4.98, "r²SCAN+rVV10": 4.86, "optB88-vdW": 4.99, "RPBE": 4.64}, "largest_move_in_rev-vdW-DF2_in_Å": 0.36}, {"face": "(011), ending 4", "outer_planes_as_cut_with_their_depths_in_Å": "Ir2 0.0; Si2 0.8; Si2 1.9; Ir2 2.7", "cell_in_Å²": 39.3, "surface_energy_in_J/m²": {"rev-vdW-DF2": 2.68, "r²SCAN+rVV10": 2.98, "optB88-vdW": 2.49, "RPBE": 2.22}, "work_function_in_eV": {"rev-vdW-DF2": 4.94, "r²SCAN+rVV10": 4.76, "optB88-vdW": 4.96, "RPBE": 4.54}, "largest_move_in_rev-vdW-DF2_in_Å": 0.4}, {"face": "(100), ending 2", "outer_planes_as_cut_with_their_depths_in_Å": "Si 0.0; Ir2 1.0; Si 2.0; Si 2.8", "cell_in_Å²": 20.6, "surface_energy_in_J/m²": {"rev-vdW-DF2": 2.72, "r²SCAN+rVV10": 3.04, "optB88-vdW": 2.56, "RPBE": 2.28}, "work_function_in_eV": {"rev-vdW-DF2": 5.12, "r²SCAN+rVV10": 5.06, "optB88-vdW": 5.14, "RPBE": 4.81}, "largest_move_in_rev-vdW-DF2_in_Å": 0.18}, {"face": "(102), ending 4", "outer_planes_as_cut_with_their_depths_in_Å": "Si 0.0; Ir 0.6; Ir 1.1; Si 1.7", "cell_in_Å²": 42.0, "surface_energy_in_J/m²": {"rev-vdW-DF2": 2.87, "r²SCAN+rVV10": 3.21, "optB88-vdW": 2.71, "RPBE": 2.44}, "work_function_in_eV": {"rev-vdW-DF2": 5.12, "r²SCAN+rVV10": 4.97, "optB88-vdW": 5.13, "RPBE": 4.76}, "largest_move_in_rev-vdW-DF2_in_Å": 0.25}, {"face": "(102), ending 3", "outer_planes_as_cut_with_their_depths_in_Å": "Si 0.0; Ir 0.1; Si 0.4; Ir 1.0", "cell_in_Å²": 42.0, "surface_energy_in_J/m²": {"rev-vdW-DF2": 2.89, "r²SCAN+rVV10": 3.26, "optB88-vdW": 2.71, "RPBE": 2.47}, "work_function_in_eV": {"rev-vdW-DF2": 5.2, "r²SCAN+rVV10": 5.14, "optB88-vdW": 5.22, "RPBE": 4.9}, "largest_move_in_rev-vdW-DF2_in_Å": 0.27}, {"face": "(201), ending 4", "outer_planes_as_cut_with_their_depths_in_Å": "Ir 0.0; IrSi 0.2; IrSi 1.2; Ir 1.5", "cell_in_Å²": 45.2, "surface_energy_in_J/m²": {"rev-vdW-DF2": 2.89, "r²SCAN+rVV10": 3.24, "optB88-vdW": 2.69, "RPBE": 2.4}, "rev-vdW-DF2_at_the_Si-poor_and_rich_limits": [2.76, 3.03], "work_function_in_eV": {"rev-vdW-DF2": 4.88, "r²SCAN+rVV10": 4.66, "optB88-vdW": 4.9, "RPBE": 4.47}, "largest_move_in_rev-vdW-DF2_in_Å": 0.41}, {"face": "(001), ending 2", "outer_planes_as_cut_with_their_depths_in_Å": "Ir 0.0; Si 0.9; Si 1.7; Ir 2.6", "cell_in_Å²": 18.3, "surface_energy_in_J/m²": {"rev-vdW-DF2": 2.91, "r²SCAN+rVV10": 3.24, "optB88-vdW": 2.72, "RPBE": 2.47}, "work_function_in_eV": {"rev-vdW-DF2": 5.12, "r²SCAN+rVV10": 4.97, "optB88-vdW": 5.14, "RPBE": 4.73}, "largest_move_in_rev-vdW-DF2_in_Å": 0.28}, {"face": "(001), ending 1", "outer_planes_as_cut_with_their_depths_in_Å": "Ir 0.0; Ir 0.6; Si 1.4; Si 2.3", "cell_in_Å²": 18.3, "surface_energy_in_J/m²": {"rev-vdW-DF2": 3.0, "r²SCAN+rVV10": 3.3, "optB88-vdW": 2.75, "RPBE": 2.44}, "rev-vdW-DF2_at_the_Si-poor_and_rich_limits": [2.67, 3.33], "work_function_in_eV": {"rev-vdW-DF2": 5.09, "r²SCAN+rVV10": 4.87, "optB88-vdW": 5.1, "RPBE": 4.65}, "largest_move_in_rev-vdW-DF2_in_Å": 0.31}, {"face": "(101), ending 4", "outer_planes_as_cut_with_their_depths_in_Å": "Si 0.0; Si 0.5; Si 1.5; Si 2.1", "cell_in_Å²": 27.6, "surface_energy_in_J/m²": {"rev-vdW-DF2": 3.0, "r²SCAN+rVV10": 3.41, "optB88-vdW": 2.92, "RPBE": 2.73}, "rev-vdW-DF2_at_the_Si-poor_and_rich_limits": [3.44, 2.56], "work_function_in_eV": {"rev-vdW-DF2": 4.78, "r²SCAN+rVV10": 4.79, "optB88-vdW": 4.8, "RPBE": 4.57}, "largest_move_in_rev-vdW-DF2_in_Å": 1.3, "doubt": "Its atoms moved far, so it's no longer the ending that was cut."}, {"face": "(011), ending 3", "outer_planes_as_cut_with_their_depths_in_Å": "Ir2 0.0; Ir2 0.3; Si2 1.1; Si2 2.1", "cell_in_Å²": 39.3, "surface_energy_in_J/m²": {"rev-vdW-DF2": 3.02, "r²SCAN+rVV10": 3.33, "optB88-vdW": 2.76, "RPBE": 2.46}, "rev-vdW-DF2_at_the_Si-poor_and_rich_limits": [2.71, 3.33], "work_function_in_eV": {"rev-vdW-DF2": 5.33, "r²SCAN+rVV10": 5.15, "optB88-vdW": 5.34, "RPBE": 4.91}, "largest_move_in_rev-vdW-DF2_in_Å": 0.48}, {"face": "(101), ending 1", "outer_planes_as_cut_with_their_depths_in_Å": "Si 0.0; Ir2 0.2; Ir2 1.9; Si 2.1", "cell_in_Å²": 27.6, "surface_energy_in_J/m²": {"rev-vdW-DF2": 3.03, "r²SCAN+rVV10": 3.36, "optB88-vdW": 2.82, "RPBE": 2.51}, "rev-vdW-DF2_at_the_Si-poor_and_rich_limits": [2.81, 3.25], "work_function_in_eV": {"rev-vdW-DF2": 5.1, "r²SCAN+rVV10": 4.97, "optB88-vdW": 5.12, "RPBE": 4.73}, "largest_move_in_rev-vdW-DF2_in_Å": 0.34}, {"face": "(100), ending 3", "outer_planes_as_cut_with_their_depths_in_Å": "Ir2 0.0; Si 1.0; Si 1.8; Ir2 2.8", "cell_in_Å²": 20.6, "surface_energy_in_J/m²": {"rev-vdW-DF2": 3.26, "r²SCAN+rVV10": 3.63, "optB88-vdW": 3.0, "RPBE": 2.7}, "rev-vdW-DF2_at_the_Si-poor_and_rich_limits": [2.97, 3.56], "work_function_in_eV": {"rev-vdW-DF2": 5.28, "r²SCAN+rVV10": 5.06, "optB88-vdW": 5.29, "RPBE": 4.84}, "largest_move_in_rev-vdW-DF2_in_Å": 0.39}, {"face": "(101), ending 2", "outer_planes_as_cut_with_their_depths_in_Å": "Ir2 0.0; Ir2 1.7; Si 1.9; Si 2.5", "cell_in_Å²": 27.6, "surface_energy_in_J/m²": {"rev-vdW-DF2": 4.26, "r²SCAN+rVV10": 4.62, "optB88-vdW": 3.98, "RPBE": 3.63}, "rev-vdW-DF2_at_the_Si-poor_and_rich_limits": [3.81, 4.7], "work_function_in_eV": {"rev-vdW-DF2": 5.1, "r²SCAN+rVV10": 4.74, "optB88-vdW": 5.13, "RPBE": 4.67}, "largest_move_in_rev-vdW-DF2_in_Å": 0.47, "magnetic_in": ["r²SCAN+rVV10"]}], "lowest": {"rev-vdW-DF2": "(011), ending 2", "r²SCAN+rVV10": "(011), ending 2", "optB88-vdW": "(011), ending 2", "RPBE": "(011), ending 2"}, "lowest_slab_in_rev-vdW-DF2": {"cell": {"a_Å": 5.556, "b_Å": 7.079, "c_Å": 27.0, "alpha": 90.0, "beta": 90.0, "gamma": 90.0}, "fractional_positions": "Si 0.8189 0.3586 0.2311; Si 0.6811 0.8586 0.2311; Ir 0.0074 0.6470 0.2522; Ir 0.4926 0.1470 0.2522; Ir 0.9889 0.0720 0.2604; Ir 0.5111 0.5720 0.2604; Si 0.1916 0.3623 0.2879; Si 0.3084 0.8623 0.2879; Si 0.8150 0.6010 0.3293; Si 0.6850 0.1011 0.3293; Ir 0.0008 0.8885 0.3609; Ir 0.4991 0.3887 0.3609; Ir 0.9998 0.3213 0.3688; Ir 0.5002 0.8214 0.3688; Si 0.1842 0.6071 0.3982; Si 0.3158 0.1071 0.3982; Si 0.8174 0.8133 0.4382; Si 0.6826 0.3133 0.4382; Ir 0.0024 0.1017 0.4674; Ir 0.4976 0.6017 0.4674; Ir 0.9976 0.5313 0.4771; Ir 0.5024 0.0313 0.4771; Si 0.1826 0.8197 0.5063; Si 0.3174 0.3197 0.5063; Si 0.8160 0.0252 0.5463; Si 0.6846 0.5251 0.5463; Ir 0.0005 0.3111 0.5758; Ir 0.5000 0.8107 0.5756; Ir 0.9994 0.7439 0.5836; Ir 0.5012 0.2433 0.5836; Si 0.1853 0.0311 0.6152; Si 0.3152 0.5312 0.6151; Si 0.8082 0.2694 0.6566; Si 0.6914 0.7697 0.6565; Ir 0.0110 0.5597 0.6839; Ir 0.4888 0.0598 0.6842; Ir 0.9924 0.9847 0.6923; Ir 0.5073 0.4848 0.6922; Si 0.1810 0.2733 0.7134; Si 0.3188 0.7732 0.7133"}, "run_times": ["rev-vdW-DF2 relaxation of a slab, 38 runs (18 to 48 atoms): 25 to 133 s each on 16 vCPUs (AMD EPYC).", "rev-vdW-DF2 single point, with a search for lower electronic states, 38 runs (18 to 48 atoms): 44 to 165 s each on 16 vCPUs (AMD EPYC).", "r²SCAN+rVV10 single point, with a search for lower electronic states, 38 runs (18 to 48 atoms): 90 to 1,280 s each on 16 vCPUs (AMD EPYC).", "optB88-vdW single point, with a search for lower electronic states, 38 runs (18 to 48 atoms): 12 to 40 s each on 16 vCPUs (AMD EPYC).", "RPBE single point, with a search for lower electronic states, 38 runs (18 to 48 atoms): 11 to 35 s each on 16 vCPUs (AMD EPYC)."]}